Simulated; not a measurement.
{"formula": "RaSe3", "space_group": "P-42_1m", "property": "electric field gradients and quadrupole couplings", "method": {"name": "r²SCAN+rVV10", "program": "dft", "known_error": "In our tests on 74 crystals, 83 quadrupole couplings of various elements lay typically 10% from the measured ones, and within 25% four times in five, though small ones can be far off."}, "notes": ["The gradients are for atoms at rest. Vzz is the tensor's principal value of largest size. A site's number counts its element's sites in the structure's order.", "We haven't compared a gradient at Ra with measurement, so the known error doesn't cover it.", "The values leave out spin–orbit coupling.", "The remaining notes are on the crystal's structure and ground state.", "Nearly all the compounds of Ra from which the hull is built are copies of like elements' compounds, so a missing competing phase is likelier than usual.", "The gap in r²SCAN+rVV10 is typically 20 to 30% too narrow, by our tests."], "values": {"sites": {"Ra": {"Vzz_1e21_V_per_m2": -4.06, "asymmetry": 0.0, "Vzz_axis": "along c"}, "Se1": {"Vzz_1e21_V_per_m2": -55.8, "asymmetry": 0.41}, "Se2": {"Vzz_1e21_V_per_m2": 56.7, "asymmetry": 0.14}}}, "structure": {"cell": {"a": 7.417, "c": 4.347}, "sites": [["Ra", "2a", 0, 0, 0], ["Se", "2c", 0, 0.5, 0.1805], ["Se", "4e", 0.1885, 0.6885, 0.4856]], "relaxed_in": "r²SCAN+rVV10", "starting_structure": "a guess, made by putting other elements into another crystal's structure, with its cell estimated from like compounds, by learned potentials and a fit to DFT's volumes"}, "ground_state": {"method": "r²SCAN+rVV10", "program": "dft", "energy_above_hull_meV_per_atom": 0, "magnetic_order": "none"}, "run_times": {"this_property": ["r²SCAN+rVV10 single point with electric field gradients (8 atoms, 160 k-points): 41 s on 4 vCPUs (Intel Xeon)."]}}